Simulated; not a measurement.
{"series": "Wet etching by HF₂⁻, with 3 further water molecules: Ge–OGeH₃, with GeH₃ or OH on the centre", "what_changes": "the number of OH groups on the centre", "about": "These values are gathered from the members' own records, and the series may have further members that aren't given here. A pair of members is compared in the methods that have both. The methods disagree on it if two put it in opposite orders, each by more than any stated margin, and it's otherwise too close to tell if one is within that margin. Signs are counted likewise. A percentage is null where the mean size is within the margin. Agreement between methods doesn't show that they're right.", "quantities": [{"quantity": "the free-energy barrier at 25 °C, in kJ/mol, as the largest rise from the separate reactants, their complex or an intermediate", "methods_and_checks": ["Each cluster is a free molecule, whose name gives the bond that breaks after a dash, or as atoms 1 and 2 of its SMILES, and one step's rate isn't a film's etch rate. The functionals' values are def2-TZVPD single points by PySCF 2.15.1, in SMD water unless another continuum is named, on B3LYP-D4's structures, which a learned potential proposed, and with B3LYP-D4's vibrations. Any CCSD(T) is Psi4 1.11's DLPNO, with MP2's correction to the basis limit and ωB97M-V's solvation. The separate reactants are the cluster alone, and the etchant with its waters, each at 1 mol/L but for water, which is pure. Every method's barrier is along the path whose top is the lowest found by ωB97M-V, though it may start from a minimum beside that path, and every method's highest free energy is on that same path, which needn't be the lowest by the other methods. These calculations missed their check against measurements. ωB97M-V's barriers are 13 kJ/mol (17%) off on average for molecules in water, and order 49 of 53 clearly different pairs rightly, but its differences are about as far off as the measured ones are large. Against films' etch rates it's 27 kJ/mol (30%) off for Si, Ge and their compounds, and 44 (54%) too low for metals' oxides. It orders only 24 of 35 clear pairs of films rightly, and wrongly makes nitride faster than silica in dilute HF, and Ge slower than Si in H₂O₂."], "members": [{"member": "Ge(GeH₃)₃–OGeH₃", "note": "Associative.", "ωB97M-V": 66.8, "PBE0-D3(BJ)": 78.8, "r²SCAN-D4": 71.8, "LC-ωPBE-D3(BJ)": 73.9, "ωB97M-V in C-PCM": 81.8}, {"member": "Ge(GeH₃)₂(OH)–OGeH₃", "note": "Associative.", "ωB97M-V": 51.5, "PBE0-D3(BJ)": 54.0, "r²SCAN-D4": 47.5, "LC-ωPBE-D3(BJ)": 54.8, "ωB97M-V in C-PCM": 57.1}, {"member": "Ge(GeH₃)(OH)₂–OGeH₃", "note": "Associative.", "ωB97M-V": 50.7, "PBE0-D3(BJ)": 55.8, "r²SCAN-D4": 40.6, "LC-ωPBE-D3(BJ)": 59.7, "ωB97M-V in C-PCM": 46.1}, {"member": "Ge(OH)₃–OGeH₃", "note": "Associative.", "ωB97M-V": 46.2, "PBE0-D3(BJ)": 48.2, "r²SCAN-D4": 36.8, "LC-ωPBE-D3(BJ)": 56.0, "ωB97M-V in C-PCM": 38.9}], "agreement": {"margin": 4.0, "all methods": {"on_each_member's_sign": {"agree": 4, "disagree": 0}, "on_each_pair's_order": {"agree": 3, "disagree": 1, "too_close_to_tell": 2}}, "PBE0-D3(BJ) against ωB97M-V": {"on_each_member's_sign": {"agree": 4, "disagree": 0}, "on_each_pair's_order": {"agree": 5, "disagree": 0, "too_close_to_tell": 1}, "mean_difference": 5.4, "mean_absolute_difference_as_percent_of_the_mean_size": 10.0, "mean_absolute_difference_in_changes_between_members_as_percent_of_their_mean_size": 52.1}, "r²SCAN-D4 against ωB97M-V": {"on_each_member's_sign": {"agree": 4, "disagree": 0}, "on_each_pair's_order": {"agree": 4, "disagree": 0, "too_close_to_tell": 2}, "mean_difference": -4.63, "mean_absolute_difference_as_percent_of_the_mean_size": 13.2, "mean_absolute_difference_in_changes_between_members_as_percent_of_their_mean_size": 81.0}, "LC-ωPBE-D3(BJ) against ωB97M-V": {"on_each_member's_sign": {"agree": 4, "disagree": 0}, "on_each_pair's_order": {"agree": 3, "disagree": 0, "too_close_to_tell": 3}, "mean_difference": 7.3, "mean_absolute_difference_as_percent_of_the_mean_size": 13.6, "mean_absolute_difference_in_changes_between_members_as_percent_of_their_mean_size": 34.2}, "ωB97M-V in C-PCM against ωB97M-V": {"on_each_member's_sign": {"agree": 4, "disagree": 0}, "on_each_pair's_order": {"agree": 5, "disagree": 0, "too_close_to_tell": 1}, "mean_difference": 2.17, "mean_absolute_difference_as_percent_of_the_mean_size": 15.1, "mean_absolute_difference_in_changes_between_members_as_percent_of_their_mean_size": 123.2}}}, {"quantity": "the path's highest free energy above the separate reactants at 25 °C, in kJ/mol", "methods_and_checks": ["Each cluster is a free molecule, whose name gives the bond that breaks after a dash, or as atoms 1 and 2 of its SMILES, and one step's rate isn't a film's etch rate. The functionals' values are def2-TZVPD single points by PySCF 2.15.1, in SMD water unless another continuum is named, on B3LYP-D4's structures, which a learned potential proposed, and with B3LYP-D4's vibrations. Any CCSD(T) is Psi4 1.11's DLPNO, with MP2's correction to the basis limit and ωB97M-V's solvation. The separate reactants are the cluster alone, and the etchant with its waters, each at 1 mol/L but for water, which is pure. Every method's barrier is along the path whose top is the lowest found by ωB97M-V, though it may start from a minimum beside that path, and every method's highest free energy is on that same path, which needn't be the lowest by the other methods. These calculations missed their check against measurements. ωB97M-V's barriers are 13 kJ/mol (17%) off on average for molecules in water, and order 49 of 53 clearly different pairs rightly, but its differences are about as far off as the measured ones are large. Against films' etch rates it's 27 kJ/mol (30%) off for Si, Ge and their compounds, and 44 (54%) too low for metals' oxides. It orders only 24 of 35 clear pairs of films rightly, and wrongly makes nitride faster than silica in dilute HF, and Ge slower than Si in H₂O₂."], "members": [{"member": "Ge(GeH₃)₃–OGeH₃", "ωB97M-V": 66.8, "PBE0-D3(BJ)": 78.8, "r²SCAN-D4": 71.8, "LC-ωPBE-D3(BJ)": 73.9, "ωB97M-V in C-PCM": 81.8}, {"member": "Ge(GeH₃)₂(OH)–OGeH₃", "ωB97M-V": 51.5, "PBE0-D3(BJ)": 54.0, "r²SCAN-D4": 47.5, "LC-ωPBE-D3(BJ)": 54.8, "ωB97M-V in C-PCM": 57.1}, {"member": "Ge(GeH₃)(OH)₂–OGeH₃", "ωB97M-V": 50.7, "PBE0-D3(BJ)": 55.8, "r²SCAN-D4": 40.6, "LC-ωPBE-D3(BJ)": 59.7, "ωB97M-V in C-PCM": 46.1}, {"member": "Ge(OH)₃–OGeH₃", "ωB97M-V": 46.2, "PBE0-D3(BJ)": 48.2, "r²SCAN-D4": 36.8, "LC-ωPBE-D3(BJ)": 56.0, "ωB97M-V in C-PCM": 38.9}], "agreement": {"margin": 4.0, "all methods": {"on_each_member's_sign": {"agree": 4, "disagree": 0}, "on_each_pair's_order": {"agree": 3, "disagree": 1, "too_close_to_tell": 2}}, "PBE0-D3(BJ) against ωB97M-V": {"on_each_member's_sign": {"agree": 4, "disagree": 0}, "on_each_pair's_order": {"agree": 5, "disagree": 0, "too_close_to_tell": 1}, "mean_difference": 5.4, "mean_absolute_difference_as_percent_of_the_mean_size": 10.0, "mean_absolute_difference_in_changes_between_members_as_percent_of_their_mean_size": 52.1}, "r²SCAN-D4 against ωB97M-V": {"on_each_member's_sign": {"agree": 4, "disagree": 0}, "on_each_pair's_order": {"agree": 4, "disagree": 0, "too_close_to_tell": 2}, "mean_difference": -4.63, "mean_absolute_difference_as_percent_of_the_mean_size": 13.2, "mean_absolute_difference_in_changes_between_members_as_percent_of_their_mean_size": 81.0}, "LC-ωPBE-D3(BJ) against ωB97M-V": {"on_each_member's_sign": {"agree": 4, "disagree": 0}, "on_each_pair's_order": {"agree": 3, "disagree": 0, "too_close_to_tell": 3}, "mean_difference": 7.3, "mean_absolute_difference_as_percent_of_the_mean_size": 13.6, "mean_absolute_difference_in_changes_between_members_as_percent_of_their_mean_size": 34.2}, "ωB97M-V in C-PCM against ωB97M-V": {"on_each_member's_sign": {"agree": 4, "disagree": 0}, "on_each_pair's_order": {"agree": 5, "disagree": 0, "too_close_to_tell": 1}, "mean_difference": 2.17, "mean_absolute_difference_as_percent_of_the_mean_size": 15.1, "mean_absolute_difference_in_changes_between_members_as_percent_of_their_mean_size": 123.2}}}]}